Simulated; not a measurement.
{"subject": "Segregation of Mo to the (10-12)[1-210] symmetric tilt boundary of Ru (hcp)", "series": ["Guests at the (10-12)[1-210] symmetric tilt boundary of Ru (hcp), in which the guest changes", "Mo at the grain boundaries of Ru (hcp), in which the boundary changes", "Mo at the (10-12)[1-210] symmetric tilt boundary of hcp metals, in which the host changes"], "method": "Plane-wave PAW r²SCAN, at a cutoff of 450 eV, with no spin–orbit coupling, zero-point energy or entropy. The periodic cell has 128 sites and one guest for every 0.69 nm² of the boundary, 8.3 Å from its images. Its size is fixed, and its second boundary, whose atoms are held, is 12.7 Å away. The learned potential PET-MAD proposed forms at the boundary from 21 starts. r²SCAN relaxed 6 of those forms, mostly the likeliest to be lowest. The perfect crystal, in a cell of 96 sites, was searched likewise. The starts had the guest both on sites and in holes, and an atom that it replaces goes to the perfect crystal. A guest beside a vacancy wasn't tried, and a large one may lie lower there. Relaxations ran to 0.015 eV/Å, looser than the program's default, on 6 k-points with a Gaussian smearing of 0.25 eV. Each energy is a single point on 36 k-points, at a smearing of 0.15 eV, with a search for lower electronic states, extrapolated to no smearing. In those the program solves a few k-points and interpolates to the rest, which isn't its default, and the search's trials take a coarser mesh. The other cells' meshes are about as dense. The other methods are such single points on r²SCAN's lowest structures, scaled to their own volume of Ru: PBEsol (360 eV, lengths × 0.9954) and RPBE (360 eV, lengths × 1.0116). Neighbours are an element's atoms up to 1.25 times as far as its nearest. A segregation energy is a form's energy less that of the guest's lowest form in the perfect crystal, so a negative one means that the boundary binds it. Whether the guest would dissolve or precipitate isn't tested.", "known_errors": "In our tests on 14 cases in metals, twice the area moved the lowest segregation energy by 0.04 eV on average (6% of the mean size, and at most 0.20 eV), and the change in the work of separation by 0.05 eV on average (5% of the mean size, and at most 0.39 eV). Harder searches on other potentials found a form over 0.05 eV lower, in the bulk or at the boundary, in none of 40 random cases, and on the faces in 1 of 40.", "lab_check": "This sort missed its lab check, of segregation energies in metals. Differences between guests' enthalpies in one metal were off by 0.43 eV, or 139% of their measured size. The median of three of our higher-energy boundaries stood for a polycrystal. Ours is the lowest site's energy at 0 K, while a measurement is made hot, and averages over many sites.", "clean_boundary": {"method": "r²SCAN", "crystal": "hcp", "disorientation_deg": 84.59, "energy_J_m2": 0.97, "excess_volume_A": 0.09, "work_of_separation_J_m2": 5.69, "roomiest_hole_radius_A": 1.89, "roomiest_hole_radius_in_the_bulk_A": 1.89, "repeat_in_coincidence_cells": 1, "found_by": "A search of 2,447 trials on interatomic potentials, ranked by the learned PET-MAD, varied the grains' slide, the boundary's number of atoms and its repeat, at the crystal's composition. r²SCAN relaxed the lowest candidates, and this is the lowest of those that ended soundly, or the simplest that ties with it."}, "in_the_perfect_crystal": [{"form": "in place of Ru", "r²SCAN": {"site_without_the_guest": {"neighbours": "12 Ru at a mean 2.67 Å", "Voronoi_volume_A3": 13.5}, "guest_to_neighbours_A": {"Ru": [2.65, 2.65, 2.65, 2.65, 2.65, 2.65, 2.72, 2.72, 2.72, 2.72, 2.72, 2.72]}, "guest_Voronoi_volume_A3": 13.7, "largest_move_of_the_host_A": 0.02, "guest_Bader_charge_e": 0.85}}], "at_the_boundary": [{"form": "in place of Ru, on the plane (the roomiest site)", "such_places_per_nm2": 5.84, "r²SCAN": {"site_without_the_guest": {"neighbours": "13 Ru at a mean 2.79 Å", "Voronoi_volume_A3": 14.8}, "guest_to_neighbours_A": {"Ru": [2.59, 2.69, 2.69, 2.7, 2.7, 2.7, 2.7, 2.92, 2.92, 2.93, 2.93, 2.94, 2.94]}, "guest_Voronoi_volume_A3": 14.9, "largest_move_of_the_host_A": 0.03, "guest_Bader_charge_e": 0.84, "segregation_energy_eV": -0.26}}, {"form": "in place of Ru, 1.3 Å from the plane", "such_places_per_nm2": 11.68, "r²SCAN": {"site_without_the_guest": {"neighbours": "12 Ru at a mean 2.68 Å", "Voronoi_volume_A3": 13.6}, "guest_to_neighbours_A": {"Ru": [2.64, 2.64, 2.64, 2.67, 2.67, 2.67, 2.67, 2.72, 2.72, 2.73, 2.73, 2.86]}, "guest_Voronoi_volume_A3": 13.8, "largest_move_of_the_host_A": 0.04, "guest_Bader_charge_e": 0.84, "segregation_energy_eV": -0.14}}, {"form": "in place of Ru, 2.9 Å from the plane", "such_places_per_nm2": 11.68, "r²SCAN": {"site_without_the_guest": {"neighbours": "12 Ru at a mean 2.68 Å", "Voronoi_volume_A3": 13.6}, "guest_to_neighbours_A": {"Ru": [2.6, 2.6, 2.64, 2.64, 2.64, 2.65, 2.65, 2.73, 2.73, 2.76, 2.76, 2.93]}, "guest_Voronoi_volume_A3": 13.8, "largest_move_of_the_host_A": 0.02, "guest_Bader_charge_e": 0.84, "segregation_energy_eV": -0.11}}, {"form": "in place of Ru, 1.9 Å from the plane", "such_places_per_nm2": 11.68, "r²SCAN": {"site_without_the_guest": {"neighbours": "12 Ru at a mean 2.69 Å", "Voronoi_volume_A3": 13.6}, "guest_to_neighbours_A": {"Ru": [2.54, 2.54, 2.6, 2.6, 2.6, 2.7, 2.7, 2.72, 2.72, 2.84, 2.92, 2.92]}, "guest_Voronoi_volume_A3": 13.8, "largest_move_of_the_host_A": 0.04, "guest_Bader_charge_e": 0.84, "segregation_energy_eV": -0.09}}, {"form": "in place of Ru, 3.4 Å from the plane", "such_places_per_nm2": 11.68, "r²SCAN": {"site_without_the_guest": {"neighbours": "12 Ru at a mean 2.68 Å", "Voronoi_volume_A3": 13.6}, "guest_to_neighbours_A": {"Ru": [2.64, 2.65, 2.65, 2.66, 2.68, 2.68, 2.71, 2.72, 2.72, 2.72, 2.74, 2.74]}, "guest_Voronoi_volume_A3": 13.8, "largest_move_of_the_host_A": 0.04, "guest_Bader_charge_e": 0.85, "segregation_energy_eV": -0.08}}, {"form": "in place of Ru, on the plane (the tightest site)", "such_places_per_nm2": 5.84, "r²SCAN": {"site_without_the_guest": {"neighbours": "11 Ru at a mean 2.61 Å", "Voronoi_volume_A3": 12.9}, "guest_to_neighbours_A": {"Ru": [2.53, 2.53, 2.53, 2.53, 2.6, 2.66, 2.66, 2.66, 2.66, 2.76, 2.76]}, "guest_Voronoi_volume_A3": 13.1, "largest_move_of_the_host_A": 0.06, "guest_Bader_charge_e": 0.83, "segregation_energy_eV": -0.02}}], "lowest_form": {"segregation_energy_eV": {"r²SCAN": -0.26, "PBEsol": -0.28, "RPBE": -0.23}, "agreement": "The methods agree on the sign. In r²SCAN, PBEsol and RPBE the boundary binds the guest. They span 0.05 eV, or 18% of the largest."}, "cohesion": {"method": "The cell is parted at the weakest cut that was found for the clean boundary (others may be as weak) by 13 Å of vacuum, with a dipole correction, and relaxed. The change in the work of separation is the guest's energy on the faces less that in its lowest form at the boundary (Rice and Wang's measure), so a positive one strengthens it and a negative one embrittles it. This is ideal brittle parting, with no plasticity, and it matters only as far as the guest gathers there. r²SCAN relaxed 3 of the potential's forms on the faces.", "lab_check": "This sort passed its lab check, of the sign of a guest's effect on cohesion in metals. Most of those measurements are loose, and the size of the change is unchecked.", "with_the_guest_in_its_lowest_form_on_or_just_under_either_face": {"form": "in place of Ru, 2.4 Å beneath the outermost plane of a face", "r²SCAN": {"site_without_the_guest": {"neighbours": "12 Ru at a mean 2.65 Å", "Voronoi_volume_A3": 13.1}, "guest_to_neighbours_A": {"Ru": [2.47, 2.61, 2.61, 2.65, 2.65, 2.69, 2.7, 2.7, 2.71, 2.71, 2.74, 2.74]}, "guest_Voronoi_volume_A3": 13.3, "largest_move_of_the_host_A": 0.04, "guest_Bader_charge_e": 0.94, "change_in_work_function_eV": 0.03, "segregation_energy_eV": -0.35}, "change_in_work_of_separation_eV_per_guest": {"r²SCAN": -0.1, "PBEsol": -0.05, "RPBE": -0.1}, "at_this_coverage": {"r²SCAN": {"J_m2": -0.02, "percent_of_the_clean_work": -0.4}}, "agreement": "In r²SCAN and RPBE it lowers the work of separation of the boundary. In PBEsol the value is within 0.05 eV of zero. They span 0.05 eV, or 50% of the largest."}, "with_the_guest_left_where_that_cut_finds_it": {"form": "in place of Ru, 1.4 Å beneath the outermost plane of a face, though open to the vacuum", "r²SCAN": {"site_without_the_guest": {"neighbours": "10 Ru at a mean 2.66 Å", "Voronoi_volume_A3": 17.3}, "guest_to_neighbours_A": {"Ru": [2.59, 2.59, 2.65, 2.66, 2.68, 2.68, 2.71, 2.72, 2.77, 2.77]}, "largest_move_of_the_host_A": 0.04, "guest_Bader_charge_e": 0.8, "change_in_work_function_eV": -0.04, "segregation_energy_eV": -0.17}, "change_in_work_of_separation_eV_per_guest": {"r²SCAN": 0.09, "PBEsol": 0.11, "RPBE": 0.1}, "at_this_coverage": {"r²SCAN": {"J_m2": 0.02, "percent_of_the_clean_work": 0.4}}, "agreement": "The methods agree on the sign. In r²SCAN, PBEsol and RPBE it raises the work of this parting, which isn't the easiest. They span 0.02 eV, or 18% of the largest."}}, "structure": {"about": "The lowest form at the boundary, relaxed in r²SCAN, in Å, from the guest outwards. The boundary is normal to z.", "cell": [[5.408, 6.333, 0.0], [-5.408, 6.333, 0.0], [0.0, 0.0, 25.388]], "atoms": "Mo 0.00 0.00 0.00; Ru 0.00 -2.59 0.00; Ru 2.69 0.00 0.00; Ru -2.69 0.00 0.00; Ru 1.36 1.92 1.33; Ru 1.36 1.92 -1.33; Ru -1.36 1.92 1.33; Ru -1.36 1.92 -1.33; Ru 1.35 -1.70 -1.95; Ru 1.35 -1.70 1.95; Ru -1.36 -1.70 -1.95; Ru -1.36 -1.70 1.95; Ru 0.00 0.29 -2.92; Ru 0.00 0.29 2.93; Ru 2.70 -2.58 0.00; Ru -2.70 -2.58 0.00; Ru 0.00 3.74 0.00; Ru 2.70 0.29 -2.92; Ru 2.70 0.29 2.93; Ru -2.70 0.29 -2.92; Ru -2.70 0.29 2.93; Ru 0.00 2.87 3.44; Ru 0.00 2.87 -3.44; Ru 1.35 -4.44 -1.31; Ru -1.36 -4.44 -1.31; Ru 1.35 -4.44 1.31; Ru -1.36 -4.44 1.31; Ru 0.00 -3.46 3.44; Ru 0.00 -3.46 -3.44; Ru 1.35 -1.47 -4.53; Ru 1.35 -1.47 4.53; Ru -1.35 -1.47 -4.53; Ru -1.35 -1.47 4.53; Ru 1.35 4.64 -1.95; Ru 1.35 4.64 1.95; Ru -1.36 4.64 -1.95; Ru -1.36 4.64 1.95; Ru 2.70 2.87 3.45; Ru 2.70 2.87 -3.45; Ru -2.71 2.87 3.45; Ru -2.71 2.87 -3.45; Ru 1.35 1.13 -5.03; Ru 1.35 1.13 5.03; Ru -1.36 1.13 -5.03; Ru -1.36 1.13 5.03; Ru 4.05 -1.47 -4.53; Ru 4.05 -1.47 4.53; Ru -4.06 -1.47 -4.53; Ru -4.06 -1.47 4.53; Ru 0.00 6.33 0.00; Ru 4.05 1.12 -5.03; Ru 4.05 1.12 5.03; Ru -4.06 1.12 -5.03; Ru -4.06 1.12 5.03; Ru 0.00 -0.60 -6.62; Ru 0.00 -0.60 6.62; Ru 0.00 -6.04 -2.92; Ru 0.00 -6.04 2.92; Ru 0.00 3.14 -6.07; Ru 0.00 3.14 6.08; Ru 0.00 -3.20 -6.07; Ru 0.00 -3.20 6.08; Ru 2.70 -0.60 -6.62; Ru 2.70 -0.60 6.62; Ru -2.71 -0.60 -6.62; Ru -2.71 -0.60 6.62; Ru 2.70 3.14 -6.08; Ru 2.70 3.14 6.08; Ru -2.71 3.14 -6.08; Ru -2.71 3.14 6.08; Ru 1.35 1.42 -7.67; Ru 1.35 1.42 7.67; Ru -1.36 1.42 -7.67; Ru -1.36 1.42 7.67; Ru 1.35 -2.33 -8.16; Ru 1.35 -2.33 8.16; Ru -1.36 -2.33 -8.16; Ru -1.36 -2.33 8.16; Ru 0.00 5.73 6.62; Ru 0.00 5.73 -6.62; Ru 4.05 1.42 -7.67; Ru 4.05 1.41 7.67; Ru -4.06 1.42 -7.67; Ru -4.06 1.41 7.67; Ru 1.35 4.01 -8.16; Ru 1.35 4.01 8.16; Ru -1.36 4.01 -8.16; Ru -1.36 4.01 8.16; Ru 0.00 -0.33 -9.25; Ru 0.00 -0.33 9.25; Ru 2.70 -0.33 -9.25; Ru 2.70 -0.33 9.25; Ru -2.71 -0.33 -9.25; Ru -2.71 -0.33 9.25; Ru -0.01 2.25 9.77; Ru 0.00 2.25 -9.77; Ru 2.70 2.25 9.77; Ru 2.70 2.25 -9.77; Ru -2.71 2.25 9.77; Ru -2.71 2.25 -9.77; Ru 0.00 -4.09 9.77; Ru -0.01 -4.09 -9.77; Ru 0.00 6.00 -9.25; Ru 1.35 -2.09 -10.74; Ru -1.36 -2.09 -10.74; Ru 1.35 -2.09 10.74; Ru 0.00 6.00 9.25; Ru -1.36 -2.09 10.74; Ru 1.35 0.64 -11.38; Ru -1.36 0.64 -11.38; Ru 1.35 0.64 11.39; Ru -1.36 0.64 11.39; Ru 1.35 4.24 -10.74; Ru -1.36 4.24 -10.74; Ru 1.35 4.24 10.74; Ru -1.36 4.24 10.74; Ru 4.05 0.64 -11.38; Ru 4.05 0.64 11.39; Ru -4.06 0.64 -11.38; Ru -4.06 0.64 11.39; Ru -0.01 -1.21 -12.69; Ru -0.01 2.53 -12.69; Ru 2.70 -1.21 -12.69; Ru -2.71 -1.21 -12.69; Ru 2.70 2.53 -12.69; Ru -2.71 2.53 -12.69; Ru -0.01 -3.80 -12.69; Ru -0.01 5.12 -12.69"}, "run_times": ["relaxations with the learned potential PET-MAD, which propose the guest's sites, 3 runs (96 to 128 atoms): 136 to 236 s each on 16 vCPUs (AMD EPYC).", "r²SCAN relaxation, 13 runs (96 to 128 atoms): 79 to 522 s each on 8 vCPUs (AMD EPYC).", "r²SCAN single point, with a search for lower electronic states, in the DFT code, 2 runs (96 atoms): 659 to 853 s each on 8 vCPUs (AMD EPYC).", "PBEsol stresses of the perfect crystal, for its lattice, in the DFT code (2 atoms): 13 s on 16 vCPUs (AMD EPYC).", "PBEsol single point, with a search for lower electronic states, in the DFT code, 2 runs (96 atoms): 295 to 467 s each on 8 vCPUs (AMD EPYC).", "RPBE stresses of the perfect crystal, for its lattice, in the DFT code (2 atoms): 13 s on 16 vCPUs (AMD EPYC).", "RPBE single point, with a search for lower electronic states, in the DFT code, 2 runs (96 atoms): 255 to 448 s each on 8 vCPUs (AMD EPYC).", "r²SCAN single point, with a search for lower electronic states, in the DFT code (128 atoms): 493 s on 16 vCPUs (AMD EPYC).", "r²SCAN single point, with a search for lower electronic states, in the DFT code, 3 runs (128 atoms): 45 to 48 s each on one H100.", "r²SCAN single point, with a search for lower electronic states, in the DFT code, 6 runs (128 atoms): 42 to 62 s each on one H200.", "PBEsol single point, with a search for lower electronic states, in the DFT code, 4 runs (128 atoms): 20 to 31 s each on one H200.", "RPBE single point, with a search for lower electronic states, in the DFT code, 5 runs (128 atoms): 20 to 34 s each on one H200.", "r²SCAN relaxation, 4 runs (128 atoms): 15 to 17 s each on one H200.", "PBEsol single point, with a search for lower electronic states, in the DFT code (128 atoms): 32 s on one H100."]}